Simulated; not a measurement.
{"material": "amorphous Si₅₄Sr₃₇Y₉ oxynitride with 39% N", "family": "silicate, aluminate and oxynitride glasses", "design": {"Al": 0, "Mg": 0, "Sr": 37, "La": 0, "Y": 9, "Sc": 0, "Ta": 0, "Ti": 0, "nitrogen": 39}, "nominal_atomic_percent": {"Si": 23.21, "Sr": 15.9, "Y": 3.87, "O": 34.78, "N": 22.24}, "method": "One small cell of this glass, which a learned potential quenched from the melt. r²SCAN in the DFT code relaxed the atoms without spin, in a cell whose volume the potential had set, and HSE06 was run on the result. A gap lies between a cell's highest filled and lowest empty levels at Γ, so tail and defect states count. The formation energy is from the elements' crystals and O₂ and N₂ molecules, with no correction. The quench is many orders of magnitude faster than any real melt's, and the glass has no hydrogen or pores, so a deposited film may be denser or lighter. This composition may crystallise, unmix or lose nitrogen when it is really melted.", "check_against_measurements": "None of these values has been checked against measurements.", "atoms_in_the_cell": {"N": 17, "O": 27, "Si": 18, "Sr": 12, "Y": 3}, "shows_crystalline_order": false, "formation_energy_ev_per_atom": -2.45, "r2scan_gap_ev": 3.385, "hse06_gap_ev": 4.223, "relaxation": {"converged": true, "steps": 7, "energy_change_ev": -0.11, "largest_force_left_ev_per_angstrom": 0.04}, "structure_from_the_learned_potential": {"cubic_cell_side_angstrom": 10.366, "positions_angstrom": {"N": [[8.328, 1.077, 5.34], [4.062, 2.895, 8.885], [3.045, 2.514, 6.348], [0.207, 2.514, 4.263], [0.049, 6.168, 8.779], [0.585, 0.241, 6.241], [5.488, 0.947, 5.592], [7.169, 1.998, 7.692], [1.701, 8.068, 5.587], [0.364, 9.178, 8.744], [2.305, 6.952, 8.094], [8.151, 4.576, 7.968], [9.562, 6.911, 4.553], [3.121, 10.287, 4.875], [7.876, 6.673, 9.787], [1.602, 1.463, 8.742], [1.06, 5.352, 6.076]], "O": [[9.77, 2.631, 6.938], [1.683, 7.515, 0.29], [4.917, 5.158, 10.228], [5.508, 2.695, 0.699], [1.678, 5.99, 3.643], [1.776, 4.102, 8.324], [7.412, 9.475, 9.61], [6.326, 4.624, 2.905], [7.358, 8.527, 5.245], [4.353, 9.734, 0.816], [0.72, 1.729, 1.562], [6.197, 9.948, 2.833], [6.672, 3.378, 5.27], [4.467, 8.068, 2.96], [8.612, 1.679, 2.316], [6.19, 7.901, 1.007], [9.952, 4.002, 1.872], [9.163, 2.616, 9.587], [0.771, 9.699, 3.57], [4.504, 4.952, 4.811], [8.42, 7.079, 7.083], [7.03, 5.903, 5.172], [8.792, 8.526, 1.288], [3.721, 2.296, 3.819], [4.405, 7.824, 6.583], [2.773, 9.549, 7.663], [2.927, 3.759, 0.938]], "Si": [[10.012, 2.487, 2.603], [1.295, 5.569, 7.717], [6.921, 1.762, 6.018], [1.523, 9.707, 5.008], [8.141, 7.132, 5.445], [1.004, 7.641, 9.176], [0.885, 6.665, 4.965], [7.645, 8.132, 0.182], [8.553, 2.94, 8.096], [3.845, 1.423, 5.272], [6.06, 4.747, 4.475], [4.301, 3.616, 0.025], [8.698, 6.094, 8.452], [1.318, 0.001, 7.91], [5.309, 8.978, 1.893], [9.945, 1.565, 5.625], [2.662, 2.604, 7.995], [2.833, 8.062, 6.887]], "Sr": [[9.119, 4.388, 5.316], [8.667, 9.704, 3.474], [10.365, 6.665, 1.903], [3.933, 5.77, 2.365], [8.494, 9.595, 7.352], [2.612, 0.484, 2.352], [7.429, 4.381, 0.628], [6.182, 2.016, 2.951], [5.573, 4.38, 7.524], [4.207, 7.499, 9.674], [5.461, 0.854, 9.331], [9.537, 0.301, 0.189]], "Y": [[2.302, 3.879, 4.725], [0.924, 3.246, 10.315], [5.15, 9.077, 4.907]]}}, "structure_relaxed_by_dft": {"cubic_cell_side_angstrom": 10.366, "positions_angstrom": {"N": [[8.339, 1.052, 5.347], [4.061, 2.905, 8.871], [3.024, 2.497, 6.344], [0.192, 2.536, 4.277], [0.05, 6.15, 8.821], [0.603, 0.238, 6.238], [5.482, 0.944, 5.588], [7.155, 2.018, 7.684], [1.733, 8.055, 5.573], [0.349, 9.168, 8.745], [2.294, 6.952, 8.1], [8.148, 4.568, 7.97], [9.584, 6.911, 4.548], [3.124, 10.292, 4.838], [7.884, 6.669, 9.792], [1.606, 1.455, 8.755], [1.05, 5.349, 6.089]], "O": [[9.768, 2.606, 6.955], [1.68, 7.534, 0.302], [4.906, 5.176, 10.212], [5.47, 2.727, 0.71], [1.665, 5.972, 3.641], [1.771, 4.089, 8.333], [7.401, 9.471, 9.594], [6.331, 4.632, 2.882], [7.361, 8.509, 5.259], [4.398, 9.739, 0.786], [0.708, 1.743, 1.573], [6.179, 9.939, 2.845], [6.681, 3.368, 5.23], [4.428, 8.082, 2.931], [8.598, 1.715, 2.335], [6.201, 7.889, 1.025], [9.954, 4.021, 1.875], [9.146, 2.611, 9.596], [0.759, 9.7, 3.573], [4.541, 4.993, 4.815], [8.466, 7.066, 7.079], [7.072, 5.889, 5.155], [8.792, 8.535, 1.274], [3.741, 2.299, 3.826], [4.425, 7.852, 6.647], [2.763, 9.544, 7.66], [2.906, 3.813, 0.917]], "Si": [[10.0, 2.506, 2.617], [1.292, 5.555, 7.732], [6.927, 1.734, 6.01], [1.533, 9.698, 4.998], [8.162, 7.124, 5.446], [1.005, 7.64, 9.187], [0.9, 6.657, 4.971], [7.638, 8.136, 0.175], [8.551, 2.933, 8.1], [3.841, 1.419, 5.268], [6.09, 4.746, 4.459], [4.275, 3.645, 0.007], [8.703, 6.086, 8.455], [1.313, 10.359, 7.922], [5.309, 8.973, 1.889], [9.954, 1.56, 5.634], [2.651, 2.607, 7.994], [2.838, 8.057, 6.894]], "Sr": [[9.133, 4.388, 5.366], [8.658, 9.688, 3.482], [10.355, 6.654, 1.895], [3.938, 5.778, 2.408], [8.515, 9.579, 7.343], [2.615, 0.471, 2.33], [7.403, 4.392, 0.597], [6.169, 2.002, 2.943], [5.545, 4.347, 7.474], [4.228, 7.518, 9.662], [5.469, 0.879, 9.322], [9.543, 0.302, 0.202]], "Y": [[2.314, 3.86, 4.713], [0.894, 3.271, 10.342], [5.129, 9.068, 4.905]]}}, "run_times": ["a learned potential's quench at 7 K/ps in LAMMPS, 4 melts to a run, 4 runs (398 to 400 atoms): 4,088 to 4,334 s each on 4 vCPUs (AMD EPYC).", "a learned potential's quench of 6 small cells in LAMMPS (77 atoms): 294 s on 4 vCPUs (AMD EPYC).", "r²SCAN relaxation, 6 runs (77 to 83 atoms): 40 to 76 s each on 16 vCPUs (Intel Xeon).", "r²SCAN single point, 6 runs (77 to 83 atoms): 10 to 28 s each on 16 vCPUs (Intel Xeon).", "HSE06 single point, 6 runs (77 to 83 atoms): 19 to 35 s each on 16 vCPUs (Intel Xeon)."]}